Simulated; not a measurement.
{"property": "nucleation of a metal on a surface: a small cluster, flat against heaped", "metal": "Ir", "atoms": 3, "substrate": "monolayer h-BN", "series": ["Ir clusters on monolayer h-BN, by the number of atoms", "Clusters of 3 atoms on monolayer h-BN, by the metal", "Clusters of 3 Ir atoms, by the substrate"], "slab": "It's one free-standing layer. Its cell has 50 atoms.", "method": "Plane-wave PAW DFT, with a dipole correction, a 2×2 k-mesh and 0.03 eV of Gaussian smearing, from which the energies are extrapolated to none. r²SCAN+rVV10 (cutoff 570 eV) chose the structures. PBEsol (510 eV) and rev-vdW-DF2 (510 eV) relaxed those again wherever they give a value, with no wider search. Each of these has its own lattice constant. In the DFT code each final energy had a search for lower electronic states with collinear spins, which doesn't try every magnetic order. There is no spin–orbit, zero-point or thermal term, and no vibrations were calculated. The free atom is in each method's lowest state, which needn't be the real atom's.", "search": "The learned potentials PET-MAD-S v1.6.0 and PET-OMat-S v1.0.0 (with D3) and a third one relaxed 370 random, grown and altered starts, and any that split or came within 4.3 Å of its periodic image was dropped. r²SCAN+rVV10 at 450 eV on a 1×1 k-mesh shifted off Γ began to relax 17 of their low structures, and went on with 7, of which 4 had the full settings. A potential also chose some of the relaxations' steps, but every structure here ends on DFT's own forces (at most 0.06 eV/Å, or 0.08 in the other relaxed methods). In rev-vdW-DF2 the lone adatom is a lower one, at another site or spin than the one that is printed, from a separate search for its diffusion in the same cell. The clusters had no such search, so that is left out of the agreement on the binding's sign.", "definitions": "A cluster is heaped if an atom sits on top of others, or stands over 1.2 Å above one and clearly further from the slab, so an upright one counts. Any other is called flat, and can be tilted, puckered or even three-dimensional. Either may be a saddle. One under which a bond of the slab has parted counts apart, as reacted. Reactions, alloying and defects weren't searched for. But for their difference, the energies are of the lower of flat and heaped, and a positive binding is a gain.", "known_errors": "This method missed our own marks against measurements. In r²SCAN+rVV10, dimers' binding on metals had a median error of 47% (0.09 eV; always guessing the measured median gives 34%), too strong in 6 of 14, with the right sign in 10 of 11 changes over 0.1 eV. Lone atoms' binding, nearly all on metals, had a median error of 26% (0.53 eV; always guessing the measured median gives 15%), too strong in 21 of 26, with the right sign in 48 of 62 changes over 0.1 eV. Whether the flat cluster of six is the lower gave the observed wetting in 50 of 59 pairs, and wrongly said 'wets' in 9 and 'does not wet' in 0, while guessing that metals alone are wetted gets 50. No nitride, silica or passivated face was among these. A search of twice the effort from another seed, on 25 random pairs of this sort, ended over 0.1 eV lower for 8 of 129 structures and as much higher for 1 (by at most 1.2 eV, or 11% of that one's binding against free atoms). It found 6 forms that the first hadn't, and missed 3. With a denser mesh (and a metal one layer thicker) or a wider sheet, the binding per atom of 12 clusters of four against free atoms moved by at most 0.09 eV (2%). Heaped less flat moved by at most 0.11 eV (10% of its mean size), but for one case whose new search missed the lowest heap, by 2.0 eV.", "energies_eV": {"heaped less flat, for the whole cluster (positive if flat is lower)": {"r²SCAN+rVV10": -0.74, "PBEsol": -0.64, "rev-vdW-DF2": -0.64}, "binding per atom, against lone adatoms": {"r²SCAN+rVV10": 2.3, "PBEsol": 2.44, "rev-vdW-DF2": 2.31}, "binding of the last atom, against a lone adatom": {"r²SCAN+rVV10": 3.68, "PBEsol": 4.04, "rev-vdW-DF2": 3.63}, "energy per atom over the bulk metal": {"r²SCAN+rVV10": 4.22, "PBEsol": 4.31, "rev-vdW-DF2": 4.08}, "binding per atom, against free atoms": {"r²SCAN+rVV10": 3.36, "PBEsol": 4.07, "rev-vdW-DF2": 3.63}}, "agreement_on_the_sign": {"heaped less flat, for the whole cluster (positive if flat is lower)": "all 3 methods agree", "binding per atom, against lone adatoms": "all 2 methods agree"}, "structures_in_r²SCAN+rVV10": {"surface_cell_ang": [[12.5, 0.0], [6.25, 10.82]], "flat": {"shape": "planar", "raised_atoms": 0, "distances_between_neighbours_ang": [2.37, 2.37, 2.37], "each_atom's_nearest_in_the_slab_ang": ["B 2.25", "B 2.21", "B 2.21"], "heights_over_the_clean_slab's_highest_atom_but_H_ang": [2.24, 2.18, 2.17], "largest_move_of_a_slab_atom_but_H_ang": 0.44, "bader_charge_e": 0.04, "atoms'_Hirshfeld_moments_muB": [1.0, 1.0, 1.0], "moment_of_the_cell_muB": 3.0, "highest_filled_and_lowest_empty_level_on_the_mesh_from_the_vacuum_eV": [-5.03, -3.79], "binding_within_the_cluster_lifted_off_and_frozen_eV": 8.08, "binding_of_that_frozen_cluster_to_the_slab_eV": 1.25, "distance_to_its_periodic_image_ang": 10.1, "atoms_from_its_middle_ang": ["Ir 0.01 1.37 0.05", "Ir -1.19 -0.67 -0.02", "Ir 1.18 -0.70 -0.03"], "nearest_slab_atoms_ang": ["B 1.21 -0.64 -2.24", "B -1.22 -0.64 -2.23", "B -0.01 1.46 -2.21", "N 1.25 -2.12 -2.17", "N -1.26 -2.13 -2.19", "N -2.52 0.06 -2.20", "N 2.51 0.06 -2.22", "N 1.26 2.23 -2.18", "N -1.27 2.23 -2.19", "N 0.00 0.06 -2.64", "B -0.01 -2.85 -2.17", "B 2.50 -2.84 -2.19", "B -2.51 -2.84 -2.20", "B -2.52 1.51 -2.19", "B 2.51 1.51 -2.19", "B -3.76 -0.67 -2.21", "B 3.75 -0.67 -2.21"]}, "heaped": {"shape": "planar", "raised_atoms": 1, "distances_between_neighbours_ang": [2.34, 2.34, 2.49], "each_atom's_nearest_in_the_slab_ang": ["B 3.93", "N 2.16, B 2.29", "N 2.16, B 2.29"], "heights_over_the_clean_slab's_highest_atom_but_H_ang": [4.0, 2.29, 2.29], "largest_move_of_a_slab_atom_but_H_ang": 0.29, "bader_charge_e": 0.02, "atoms'_Hirshfeld_moments_muB": [1.7, 0.6, 0.6], "moment_of_the_cell_muB": 3.0, "highest_filled_and_lowest_empty_level_on_the_mesh_from_the_vacuum_eV": [-4.79, -3.9], "binding_within_the_cluster_lifted_off_and_frozen_eV": 7.94, "binding_of_that_frozen_cluster_to_the_slab_eV": 2.13, "distance_to_its_periodic_image_ang": 10.0, "atoms_from_its_middle_ang": ["Ir 0.58 -0.34 1.14", "Ir -0.91 -0.91 -0.57", "Ir 0.33 1.25 -0.57"], "nearest_slab_atoms_ang": ["N -1.27 -0.72 -2.70", "N -0.01 1.47 -2.70", "B 1.29 0.71 -2.58", "B 0.03 -1.47 -2.58", "B -1.28 0.74 -2.71", "B -2.53 -1.46 -2.80", "B 0.00 2.92 -2.80", "N 1.27 -0.73 -2.76", "N 2.52 1.45 -2.80", "N 0.01 -2.91 -2.80", "N -2.50 -2.89 -2.82", "N 1.26 3.61 -2.82"]}}, "lone_adatom": {"binding_against_the_free_atom_eV": {"r²SCAN+rVV10": 1.06, "PBEsol": 1.63, "rev-vdW-DF2": 1.32}, "in_r²SCAN+rVV10": {"each_atom's_nearest_in_the_slab_ang": ["B 2.40, B 2.42, B 2.42, N 2.46, N 2.46, N 2.46"], "heights_over_the_clean_slab's_highest_atom_but_H_ang": [1.91], "largest_move_of_a_slab_atom_but_H_ang": 0.08, "bader_charge_e": -0.05, "atoms'_Hirshfeld_moments_muB": [2.6], "moment_of_the_cell_muB": 3.0, "highest_filled_and_lowest_empty_level_on_the_mesh_from_the_vacuum_eV": [-5.12, -3.31]}}, "free_atom's_unpaired_electrons": {"r²SCAN+rVV10": 3.0, "PBEsol": 3.0, "rev-vdW-DF2": 3.0, "HSE06+D3(BJ)": 3.0}, "bulk_metal_cohesive_energy_eV": {"r²SCAN+rVV10": 7.58, "PBEsol": 8.38, "rev-vdW-DF2": 7.71}, "clean_slab_in_r²SCAN+rVV10": {"band_edges_from_the_vacuum_on_a_3x3_mesh_through_Gamma_eV": [-6.04, -0.84]}, "other_runs": "Those of the lone adatom, the clean slab and the other references are in this pair's record of two atoms, and each smaller cluster's in its own.", "run_times": ["relaxations with a learned potential, and not DFT, 4 runs (53 atoms): 1 to 15 s each on one shared H100.", "search for a cluster's structures on the learned potential PET-MAD-S v1.6.0 (53 atoms): 288 s on 8 vCPUs (AMD EPYC).", "search for a cluster's structures on the learned potential PET-OMat-S v1.0.0 (53 atoms): 266 s on 8 vCPUs (AMD EPYC).", "r²SCAN+rVV10 points of a first look at a cluster, in the DFT code, 7 runs (53 atoms): 52 to 100 s each on 8 vCPUs (AMD EPYC).", "r²SCAN+rVV10 points of a first look at a cluster (first steps chosen on PET-MAD-S v1.6.0, corrected to them), in the DFT code, 5 runs (53 atoms): 74 to 212 s each on 8 vCPUs (AMD EPYC, Intel Xeon).", "r²SCAN+rVV10 points of a first look at a cluster (first steps chosen on PET-OMat-S v1.0.0, corrected to them), in the DFT code, 5 runs (53 atoms): 54 to 110 s each on 8 vCPUs (AMD EPYC, Intel Xeon).", "r²SCAN+rVV10 points that relax a cluster (first steps chosen on PET-OMat-S v1.0.0, corrected to them), in the DFT code, 3 runs (53 atoms): 327 to 484 s each on 8 vCPUs (AMD EPYC, Intel Xeon).", "r²SCAN+rVV10 points that relax a cluster (first steps chosen on PET-MAD-S v1.6.0, corrected to them), in the DFT code, 2 runs (53 atoms): 149 to 177 s each on 8 vCPUs (AMD EPYC, Intel Xeon).", "r²SCAN+rVV10 points that relax a cluster, in the DFT code, 2 runs (53 atoms): 24 to 49 s each on 8 vCPUs (AMD EPYC).", "r²SCAN+rVV10 points that relax a cluster, with the search for lower states (first steps chosen on PET-OMat-S v1.0.0, corrected to them), in the DFT code, 2 runs (53 atoms): 376 to 523 s each on 16 vCPUs (AMD EPYC).", "r²SCAN+rVV10 points that relax a cluster, with the search for lower states (first steps chosen on PET-MAD-S v1.6.0, corrected to them), in the DFT code (53 atoms): 627 s on 16 vCPUs (Intel Xeon).", "r²SCAN+rVV10 points that relax a cluster, with the search for lower states, in the DFT code (53 atoms): 251 s on 16 vCPUs (AMD EPYC).", "PBEsol points that relax a cluster, with the search for lower states (first steps chosen on PET-MAD-S v1.6.0, corrected to them), in the DFT code (53 atoms): 166 s on 16 vCPUs (AMD EPYC).", "rev-vdW-DF2 points that relax a cluster, with the search for lower states (first steps chosen on PET-MAD-S v1.6.0, corrected to them), in the DFT code (53 atoms): 229 s on 16 vCPUs (Intel Xeon).", "r²SCAN+rVV10 single points of a cluster lifted off its slab, with the search for lower states, in the DFT code, 2 runs (3 atoms): 141 to 195 s each on 8 vCPUs (AMD EPYC).", "PBEsol points that relax a cluster, with the search for lower states (first steps chosen on PET-OMat-S v1.0.0, corrected to them), in the DFT code (53 atoms): 122 s on 16 vCPUs (AMD EPYC).", "rev-vdW-DF2 points that relax a cluster, with the search for lower states (first steps chosen on PET-OMat-S v1.0.0, corrected to them), in the DFT code (53 atoms): 112 s on 16 vCPUs (AMD EPYC)."]}